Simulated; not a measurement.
{"material": "Pm-3m ScRh₃(110) on Pnma Sb₂S₃(100)", "family": "metals on semiconductors and insulators", "design": {"substrate": "Sb2S3", "film": "ScRh3", "fit": 1}, "method": "One abrupt interface between two stoichiometric slabs in vacuum, at 0 K, with the film strained to the substrate. Indices are on the axes of each space group's standard setting. Each crystal was relaxed beforehand in r²SCAN+rVV10 in VASP. The learned potential PET-MAD ranked its faces and endings, and with D3 chose the arrangement, and but for magnetic metals and some other magnets set the film's thinning and inner displacements and each slab's far face, which DFT holds as they are. r²SCAN+rVV10 in our DFT code (PAW, 480 eV, dipole correction) relaxed up to 6 Å on each side of the interface, and the same atoms of each slab alone, for up to three pairs of endings. The values are those of the pair with the highest work of separation less the cost of its two cuts, which is the potential's less what the bare slabs gain in DFT. Band edges are those of the unstrained bulk crystals in HSE06, plus any spin–orbit shift from r²SCAN in VASP, lined up by the atoms' potentials in each slab's middle, and followed to the interface along any field there.", "check_against_measurements": {"summary": "The barriers were compared with published measurements on 249 pairs, whatever face was measured and with a pair's two barriers related by its measured gap, and were 0.45 eV off for electrons and 0.53 for holes (root mean square), with the largest misses on wide gaps. Their differences between two substrates under one metal beat predicting none, though for electrons only narrowly without the gaps of over 5 eV, but those between two metals on one substrate didn't: they were 0.44 eV off against 0.38, though 70% of those measured at 0.2 eV or more had the right sign. The works were compared with those of 62 pairs, mostly from liquid drops on ceramics or glass and then raised by 28% (the median by which the solid metals' calculated surface energies exceed their liquids' measured surface tensions), and were 0.76 J/m² too high on average, most of all on nitrides, SiC and diamond, and their differences were worse than predicting none (1.04 against 0.54 J/m²). The dipole is unchecked. Where two metals' barriers were calculated to differ by 0.65 eV or more, the measured difference was typically a third of that, so a ranking of metals is the calculation's, and may not hold in real contacts. The 25 electron barriers that were calculated at 0.6 eV or less, with 1.5 eV or more for holes, were 0.5 eV too low on average. About a fifth of the library was added after this comparison: most of its magnets, ordered alloys and semimetals, every crystal of over 24 atoms, and those with Pr, Nd or a noble gas. Eleven electron barriers with those metals, seven of them Cr's, were then 0.77 eV off, or 0.43 without Cr on BN, which was 2.2 eV too low. Three more were stopped unfinished.", "properties": {"electron barrier": {"bar": "missed, with an error in a change of substrate of 0.63 eV, against a bar of 0.40 and 1.31 for predicting no change", "least_change_taken_as_resolved": "0.65 eV"}, "hole barrier": {"bar": "missed, with an error in a change of substrate of 0.80 eV, against a bar of 0.40 and 1.71 for predicting no change", "least_change_taken_as_resolved": "0.8 eV"}}, "failed": {"a barrier's change between two metals on one substrate": "an error of 0.44 eV, against a bar of 0.40 and 0.38 for predicting no change", "work of separation": "an error in a change of 1.04 J/m², against a bar of 0.45 and 0.54 for predicting no change"}}, "known_limit": "Against measurements of liquid metals on crystals with a gap, this method's works of separation did worse than predicting no change. They are those of ideal, clean faces, and can be many times the measured ones, above all on diamond, SiC and nitrides.", "warnings": ["Nothing tests how far the two crystals would react in time, or whether this interface could be grown. Other faces, endings or oxygen contents can give very different values."], "caution": "Some of these results are doubtful; see the notes after them.", "substrate": {"formula": "Sb2S3", "space_group": "Pnma", "lattice_lengths_A": [11.443, 3.839, 11.22], "face": "(100)", "cells_in_the_ending": 1, "outer_planes_before_relaxing": "S, SbS at 0.8 Å, SbS at 1.9 Å, SbS at 2.8 Å", "on_the_relaxed_bare_face": "each element's outermost atom lies at a depth of 0.0 Å for S and 0.7 Å for Sb", "hse06_gap_eV": 1.78, "r2scan_rvv10_gap_without_spin_orbit_coupling_eV": 1.47, "spin_orbit_coupling_included": true, "bare_ionisation_energy_eV": 5.78, "bare_electron_affinity_eV": 4.0}, "film": {"formula": "ScRh3", "space_group": "Pm-3m", "lattice_lengths_A": [3.891, 3.891, 3.891], "face": "(110)", "cells_in_the_ending": 1, "outer_planes_before_relaxing": "Rh₂, ScRh at 1.4 Å, Rh₂ at 2.8 Å", "on_the_relaxed_bare_face": "each element's outermost atom lies at a depth of 0.0 Å for Rh and 1.2 Å for Sc", "note": "The lattice lengths are the unstrained crystal's, and the bare levels the strained film's.", "bare_work_function_eV": 4.4}, "fit": "2 cells of ScRh₃(110) on 1 of Sb₂S₃(100), with [001] along [010], in 43.1 Å² and 80 atoms; the film is strained by +1.9% and −1.3% in the plane and +0.3% along its normal", "values": {"electron_barrier_eV": 0.79, "hole_barrier_eV": 1.0, "work_of_separation_J_per_m2": 2.64, "shortest_distance_across_A": 2.19, "interface_dipole_eV": -0.38}, "standard_errors": {"work_of_separation_J_per_m2": 0.07, "electron_barrier_eV": 0.33, "hole_barrier_eV": 0.33, "interface_dipole_eV": 0.61, "shortest_distance_across_A": 0.02}, "definitions": {"electron_barrier_eV": "The substrate's conduction edge less the Fermi level.", "hole_barrier_eV": "The Fermi level less the substrate's valence edge.", "work_of_separation_J_per_m2": "The energy to part the interface into two relaxed slabs, with the film still strained.", "shortest_distance_across_A": "The shortest distance between an atom of the substrate and one of the film.", "interface_dipole_eV": "How far joining raises the film's levels against the substrate's, from where a common vacuum level puts them.", "standard_errors": "Rough allowances for tied endings, a field in a slab, charge in r²SCAN's bands or a semimetal's gap on the k-mesh. They aren't statistical, and leave out the method's own error."}, "search": ["the learned potential PET-MAD, with D3's dispersion, relaxed 32 placings of 2 pairs of endings, and has a work of separation of 2.69 J/m² for this one", "Sb₂S₃ ends, before relaxing and in one cell of its face, in S, SbS at 0.8 Å, SbS at 1.9 Å, SbS at 2.8 Å", "ScRh₃ ends, before relaxing and in one cell of its face, in Rh₂, ScRh at 1.4 Å, Rh₂ at 2.8 Å"], "other_endings": ["in the same DFT with ScRh₃ ending in ScRh, Rh₂ at 1.4 Å, ScRh at 2.8 Å, which ranks 0.13 J/m² behind: electron barrier 1.44 eV, hole barrier 0.34 eV, dipole −1.61 eV and work of separation 2.50 J/m², with a bare work function of 3.84 eV for ScRh₃ and Rh–S nearest across (its joined cell's furthest atom, of S, moved 3.44 Å; less sure, for a rearranged joined cell)", "another pair of endings ties with the first, in this ranking or in the potential's alone, so its values could have come first"], "bonding": "shortest distance across 2.19 Å (Rh–S, the film's atom first); contacts within 1.17 times their covalent radii and 0.7 Å of both atoms' shortest: Rh–S 18.6 per nm² at 2.19–2.49 Å, Rh–Sb 11.6 per nm² at 2.57–2.66 Å, Sc–S 2.3 per nm² at 2.69 Å, Sc–Sb 2.3 per nm² at 2.84 Å", "structure": {"cell_A": [[3.839, 0.0, 0.0], [0.0, 11.22, 0.0], [0.0, 0.0, 50.4]], "symbols": "S Sb S S Sb Sb S S Sb S S Sb S S Sb Sb S S Sb S S Sb S S Sb Sb S S Sb S S Sb S S Sb Sb S S Sb S Sc Rh Rh Rh Sc Rh Rh Rh Sc Rh Rh Rh Sc Rh Rh Rh Sc Rh Rh Rh Sc Rh Rh Rh Sc Rh Rh Rh Sc Rh Rh Rh Sc Rh Rh Rh Sc Rh Rh Rh", "substrate_atoms": 40, "positions_from_the_learned_potential_A": [[0.95, 2.08, 7.63], [2.87, 0.43, 8.32], [2.87, 4.95, 8.37], [0.96, 9.77, 9.45], [0.95, 3.83, 9.56], [2.87, 7.6, 10.31], [2.87, 1.31, 10.59], [0.95, 6.25, 11.34], [0.95, 10.8, 11.68], [2.87, 9.02, 12.36], [0.96, 3.47, 13.36], [2.88, 5.22, 14.01], [2.88, 0.68, 14.29], [0.96, 6.98, 15.14], [0.96, 1.95, 15.38], [2.88, 9.27, 16.04], [2.88, 4.24, 16.28], [0.96, 10.54, 17.13], [0.96, 6.0, 17.4], [2.88, 7.75, 18.05], [0.96, 2.14, 19.08], [2.88, 0.39, 19.74], [2.88, 4.93, 20.01], [0.96, 9.85, 20.86], [0.96, 3.66, 21.1], [2.88, 7.56, 21.76], [2.88, 1.37, 22.0], [0.96, 6.29, 22.85], [0.96, 10.83, 23.12], [2.88, 9.08, 23.77], [0.89, 3.6, 24.74], [2.81, 5.32, 25.62], [2.91, 0.68, 25.73], [0.88, 6.83, 26.82], [0.94, 2.22, 26.78], [3.23, 9.87, 27.11], [2.83, 3.91, 27.8], [0.72, 1.36, 29.46], [0.71, 6.18, 29.17], [1.67, 9.43, 30.05], [0.75, 0.44, 42.77], [0.75, 8.85, 42.75], [2.66, 10.24, 41.51], [2.67, 1.85, 41.51], [0.74, 3.24, 40.09], [0.75, 0.44, 40.16], [2.66, 1.83, 38.75], [2.66, 10.26, 38.75], [0.74, 0.44, 37.38], [0.74, 3.24, 37.38], [2.66, 10.26, 36.0], [2.66, 1.84, 36.0], [0.75, 3.25, 34.59], [0.75, 0.45, 34.64], [2.69, 1.84, 33.24], [2.7, 10.22, 33.32], [0.84, 0.42, 31.97], [0.75, 3.25, 31.81], [3.57, 10.51, 29.63], [2.67, 1.92, 30.51], [0.75, 6.05, 42.77], [0.75, 3.24, 42.75], [2.66, 4.63, 41.51], [2.67, 7.46, 41.51], [0.74, 8.85, 40.09], [0.75, 6.05, 40.16], [2.66, 7.44, 38.75], [2.66, 4.65, 38.75], [0.74, 6.05, 37.38], [0.74, 8.85, 37.38], [2.66, 4.65, 36.0], [2.66, 7.45, 36.0], [0.75, 8.84, 34.68], [0.73, 6.04, 34.65], [2.64, 7.46, 33.28], [2.66, 4.62, 33.21], [0.74, 6.0, 32.01], [0.68, 8.86, 31.94], [2.66, 4.58, 30.17], [2.6, 7.41, 30.45]], "relaxed_positions_A": [[0.95, 2.08, 7.63], [2.87, 0.43, 8.32], [2.87, 4.95, 8.37], [0.96, 9.77, 9.45], [0.95, 3.83, 9.56], [2.87, 7.6, 10.31], [2.87, 1.31, 10.59], [0.95, 6.25, 11.34], [0.95, 10.8, 11.68], [2.87, 9.02, 12.36], [0.96, 3.47, 13.36], [2.88, 5.22, 14.01], [2.88, 0.68, 14.29], [0.96, 6.98, 15.14], [0.96, 1.95, 15.38], [2.88, 9.27, 16.04], [2.88, 4.24, 16.28], [0.96, 10.54, 17.13], [0.96, 6.0, 17.4], [2.88, 7.75, 18.05], [0.96, 2.14, 19.08], [2.88, 0.39, 19.74], [2.88, 4.93, 20.01], [0.96, 9.85, 20.86], [0.96, 3.66, 21.1], [2.88, 7.56, 21.76], [2.88, 1.37, 22.0], [0.96, 6.29, 22.85], [0.96, 10.83, 23.12], [2.88, 9.08, 23.77], [0.88, 3.61, 24.75], [2.82, 5.34, 25.62], [2.92, 0.66, 25.7], [0.87, 6.82, 26.86], [0.92, 2.21, 26.78], [3.24, 9.87, 27.13], [2.84, 3.91, 27.79], [0.73, 1.4, 29.5], [0.73, 6.16, 29.22], [1.64, 9.47, 30.08], [0.75, 0.43, 42.78], [0.75, 8.85, 42.76], [2.67, 10.24, 41.52], [2.67, 1.84, 41.52], [0.75, 3.24, 40.1], [0.75, 0.43, 40.17], [2.67, 1.83, 38.77], [2.67, 10.25, 38.77], [0.75, 0.43, 37.39], [0.75, 3.24, 37.39], [2.67, 10.25, 36.01], [2.67, 1.84, 36.01], [0.76, 3.24, 34.56], [0.75, 0.45, 34.67], [2.7, 1.82, 33.25], [2.69, 10.22, 33.32], [0.84, 0.43, 32.0], [0.75, 3.26, 31.78], [3.52, 10.57, 29.64], [2.66, 1.95, 30.52], [0.75, 6.04, 42.78], [0.75, 3.24, 42.76], [2.67, 4.63, 41.52], [2.67, 7.45, 41.52], [0.75, 8.85, 40.1], [0.75, 6.04, 40.17], [2.67, 7.44, 38.77], [2.67, 4.64, 38.77], [0.75, 6.04, 37.39], [0.75, 8.85, 37.39], [2.67, 4.64, 36.01], [2.67, 7.45, 36.01], [0.76, 8.85, 34.67], [0.73, 6.03, 34.68], [2.66, 7.47, 33.31], [2.66, 4.63, 33.22], [0.76, 6.0, 32.05], [0.65, 8.85, 31.94], [2.68, 4.62, 30.17], [2.59, 7.45, 30.44]], "largest_force_eV_per_A": 0.043}, "notes_on_the_results": {"warnings": ["The joined cell has rearranged, moving an atom of S in Sb₂S₃ by 2.3 Å and an atom of Rh in ScRh₃ by 1.3 Å, and another search could end elsewhere.", "The crystals have begun to react or mix, and the values include that. These atoms have lost at least half of their shortest bonds to their own crystal, and are bonded to the other: 2 Sb of Sb₂S₃ (from S to Rh) and 2 S of Sb₂S₃ (from Sb to Rh)."]}, "run_times": ["structure search with the learned potential PET-MAD and D3 (80 atoms): 206 s on 16 vCPUs (AMD EPYC).", "r²SCAN+rVV10 potentials and edges of a bulk crystal in our DFT code (20 atoms): 6 s on 16 vCPUs (AMD EPYC).", "HSE06 band edges of a bulk crystal in our DFT code (20 atoms): 18 s on 16 vCPUs (AMD EPYC).", "r²SCAN+rVV10 relaxation of a slab in our DFT code, 5 runs (40 to 80 atoms): 30 to 254 s each on 16 vCPUs (AMD EPYC).", "r²SCAN+rVV10 single point of a slab in our DFT code, 5 runs (40 to 80 atoms): 37 to 272 s each on 16 vCPUs (AMD EPYC, Intel Xeon)."]}